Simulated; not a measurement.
{"property": "how strain changes a point defect's energies", "host": "zinc-blende GaAs", "formula": "GaAs", "defect": "Cu on a site of Ga paired with an interstitial Li", "symbol": "Cu_Ga–Li_i", "method": "Plane-wave PAW DFT, in a supercell of 256 sites with one k-point away from Γ, Gaussian smearing of 0.01 eV and no symmetry, at 0 K and without vibrations, dispersion or spin–orbit coupling. Each charge starts from its own lowest site, structure and spin, which a search of many sites, rebonded shapes and random moves had found in r²SCAN and HSE06, without strain and with an older build. HSE06 relaxed the atoms to 0.005 eV/Å without strain, and to 0.01 at each strain of the series. DD-r²SCAN and r²SCAN each moved the atoms again, without strain. Each method has its own lattice and elastic constants, and its cutoff's middle is 390 eV in HSE06, 450 eV in DD-r²SCAN and 450 eV in r²SCAN. DD-r²SCAN is a dielectric-dependent global hybrid on r²SCAN, whose 8.6% of exact exchange is the inverse of r²SCAN's optical permittivity. G₀W₀ gives only the slope of the host's gap, on r²SCAN's orbitals and lattice and among 6×6×6 k-points, and warned that its gap or screening isn't converged. Each relaxed cell was searched for lower electronic states, with an open shell's net spin held. A strained one starts from the unstrained structure and magnetic order, so another form may come lower under strain. Dipoles come from the stress less the perfect supercell's, averaged over the defect's own symmetry. Charged formation energies have Kumagai and Oba's correction, with r²SCAN's static permittivity and its slope in the strain. Their dipoles take the band edge's own slope, in place of the program's estimated offset.", "known_error": "Against measurements, and as a share of their mean size, HSE06 missed the volumes of 12 dopants in Si, Ge, GaAs and diamond by 20% on average, the pressure shifts of 16 levels in Si, Ge, GaAs and InP by 19%, and the traceless dipoles of 6 defects in Si and diamond by 26%, with every clear sign right. Most of those levels' shifts are largely the band's own. No other host was checked, and so no oxide or nitride.", "definitions": "Strain and stress are positive in tension. The conventional cell's a lies along x and its b in the plane of x and y, and tensors are listed as xx, yy, zz, yz, xz and xy. The elastic dipole is minus the formation energy's slope in the strain, with the atoms' chemical potentials fixed. The relaxation volume is that energy's slope in the pressure, where 1 Å³ is 6.24 meV/GPa. It's the crystal's change of volume at a fixed number of sites. An atom's listed neighbours are only its nearest, and may leave out bonds that are over about a tenth longer. A charged defect's values depend on where its electrons go, and have the Fermi level tied to the valence band's top unless they name the conduction band. Where a strain splits either edge, dipoles and slopes take its mean, while the series takes the highest valence state and the lowest conduction one. Under biaxial strain the crystal is a film on the named plane with a free face, and under uniaxial stress a bar along the named direction with free sides, both by linear elasticity. Slopes are for the printed orientation under each equivalent plane or direction. The series takes at each sign the one that lowers the energy most, as if the defect could turn. Each charge is oriented and turned by itself, so the difference of two charges' printed slopes needn't be a level's.", "notes": [], "host_crystal": {"space_group": "F-43m", "a_b_c_Å": {"HSE06": [5.684, 5.684, 5.684], "DD-r²SCAN": [5.658, 5.658, 5.658], "r²SCAN": [5.668, 5.668, 5.668]}, "volume_per_atom_Å3": {"HSE06": 22.95, "DD-r²SCAN": 22.64, "r²SCAN": 22.76}, "bulk_modulus_GPa": {"HSE06": 72, "DD-r²SCAN": 75, "r²SCAN": 72}, "elastic_constants_in_HSE06_GPa": {"C11": 117, "C12": 50, "C44": 60}, "band_gap_eV": {"HSE06": 1.28, "DD-r²SCAN": 1.4, "r²SCAN": 0.96}, "gap_under_pressure_meV_per_GPa": {"HSE06": 117.0, "DD-r²SCAN": 113.9, "r²SCAN": 110.7, "G₀W₀": 123.9}, "dipole_to_add_per_unit_charge_for_the_conduction_band_in_HSE06_eV": [8.4, 8.4, 8.4, 0.0, 0.0, 0.0]}, "states": [{"charge": 0, "net_spin_μB": 1, "structure_in_HSE06": {"point_group_within_0.04_Å": "m", "in_words": "One Li lies between the sites, with 1 Cu at 2.42 Å, 3 Ga at 2.63 to 2.64 Å and 4 As at 2.69 to 2.87 Å. One Cu has 4 As at 2.34 to 2.47 Å and 1 Li at 2.42 Å, and lies on a site of Ga, which in the perfect crystal has 4 neighbours at a mean 2.46 Å. The largest moments, in μB, are 0.18 on As and 0.17 on Cu.", "nearest_atoms_Å": ["Li 0.70 -0.70 -0.70", "Cu -0.70 0.70 0.70", "As -2.01 2.01 2.12", "As 0.81 1.99 -0.71", "As -1.99 -0.80 -0.71", "As 0.76 -0.76 2.06", "Ga -0.75 -2.28 -2.23", "Ga 2.28 0.74 -2.23", "Ga 2.26 -2.26 0.75", "As 0.80 -0.80 -3.56"]}, "Bader_charges_and_volumes_in_HSE06": "Li +0.86 e and 3.4 Å³; Cu +0.15 e and 16.0 Å³; the perfect host's As -0.82 e and 29.4 Å³; the perfect host's Ga +0.82 e and 16.5 Å³", "elastic_dipole_eV": {"HSE06": [0.5, 0.5, 1.1, 1.9, -1.9, 2.3], "DD-r²SCAN": [0.6, 0.6, 0.7, 2.1, -2.1, 2.1], "r²SCAN": [0.7, 0.7, 0.1, 2.1, -2.1, 1.7]}, "relaxation_volume_Å3": {"HSE06": 1.5, "DD-r²SCAN": 1.3, "r²SCAN": 1.1}, "slopes_of_the_formation_energy": {"meV_per_%_of_biaxial_strain": {"(0 0 1)": {"HSE06": 1, "DD-r²SCAN": -7, "r²SCAN": -14}, "(0 1 0), (1 0 0)": {"HSE06": -12, "DD-r²SCAN": -7, "r²SCAN": -2}}, "meV_per_%_of_strain_under_uniaxial_stress": {"[1 1 0]": {"HSE06": -23, "DD-r²SCAN": -24, "r²SCAN": -24}, "[1 -1 0]": {"HSE06": 24, "DD-r²SCAN": 18, "r²SCAN": 11}, "[1 0 -1], [0 1 1]": {"HSE06": -26, "DD-r²SCAN": -25, "r²SCAN": -22}, "[0 1 -1], [1 0 1]": {"HSE06": 14, "DD-r²SCAN": 18, "r²SCAN": 21}}}}, {"charge": -1, "net_spin_μB": 0, "structure_in_HSE06": {"point_group_within_0.04_Å": "3m", "in_words": "One Cu has 4 As at 2.33 to 2.43 Å and 1 Li at 2.38 Å, and lies on a site of Ga, which in the perfect crystal has 4 neighbours at a mean 2.46 Å. One Li lies between the sites, with 1 Cu at 2.38 Å, 3 Ga at 2.65 Å and 3 As at 2.69 Å.", "nearest_atoms_Å": ["Cu -0.69 -0.69 -0.69", "Li 0.69 0.69 0.69", "As -2.03 -2.03 -2.03", "As 0.76 0.76 -2.00", "As 0.76 -2.00 0.76", "As -2.00 0.76 0.76", "Ga 2.26 -0.76 2.26", "Ga -0.76 2.26 2.26", "Ga 2.26 2.26 -0.76"]}, "Bader_charges_and_volumes_in_HSE06": "Cu +0.11 e and 15.9 Å³; Li +0.86 e and 3.4 Å³", "elastic_dipole_eV": {"HSE06": [0.7, 0.7, 0.7, 0.1, 0.1, 0.1], "DD-r²SCAN": [0.6, 0.6, 0.6, 0.0, 0.0, 0.0], "r²SCAN": [0.5, 0.5, 0.5, 0.0, 0.0, 0.0]}, "relaxation_volume_Å3": {"HSE06": 1.5, "DD-r²SCAN": 1.3, "r²SCAN": 1.0}, "relaxation_volume_with_the_Fermi_level_at_the_conduction_band_Å3": {"HSE06": -17.3, "DD-r²SCAN": -16.9, "r²SCAN": -16.7}, "slopes_of_the_formation_energy": {"meV_per_%_of_biaxial_strain": {"(0 0 1), (0 1 0), (1 0 0)": {"HSE06": -8, "DD-r²SCAN": -7, "r²SCAN": -5}}, "meV_per_%_of_strain_under_uniaxial_stress": {"[1 1 0], [0 1 1], [1 0 1]": {"HSE06": -5, "DD-r²SCAN": -4, "r²SCAN": -2}, "[1 -1 0], [1 0 -1], [0 1 -1]": {"HSE06": -3, "DD-r²SCAN": -3, "r²SCAN": -3}}}}], "levels": [{"transition": "(0/-1)", "above_the_valence_band_eV": {"HSE06": 0.14, "DD-r²SCAN": 0.21, "r²SCAN": 0.11}, "growth_of_its_distance_from_the_valence_band_meV_per_GPa": {"HSE06": 0, "DD-r²SCAN": 0, "r²SCAN": -1}, "growth_of_its_distance_from_the_conduction_band_meV_per_GPa": {"HSE06": 117, "DD-r²SCAN": 114, "r²SCAN": 111}}], "agreement_of_the_methods": "Each of the defect's volumes and slopes has 3 methods. Of the 10 that aren't close to zero, they differ on the sign of 1 (the biaxial slope for the charge 0 on (0 0 1)), and their range is a median 29% of the largest size.", "series_in_HSE06": {"hydrostatic_pressure": {"volume_change_%": [-1.5, 0.0, 1.5], "pressure_GPa": [1.12, 0.0, -1.04], "band_gap_eV": [1.413, 1.285, 1.158], "charge_0": {"change_in_formation_energy_meV": [10, 0, -11], "mean_distance_from_Li_to_its_1_nearest_Cu_Å": [2.409, 2.418, 2.426], "mean_distance_from_Cu_to_its_4_nearest_As_Å": [2.402, 2.416, 2.431]}, "charge_-1": {"change_in_formation_energy_meV": [10, 0, -12], "mean_distance_from_Cu_to_its_4_nearest_As_Å": [2.394, 2.408, 2.422], "mean_distance_from_Li_to_its_1_nearest_Cu_Å": [2.37, 2.377, 2.384]}, "(0/-1)_above_the_valence_band_eV": [0.139, 0.139, 0.138]}, "biaxial_strain_on_(0 0 1)_unless_another_is_named": {"strain_%": [-2.0, -1.0, 0.0, 1.0, 2.0], "stress_GPa": [-2.67, -1.29, 0.0, 1.2, 2.32], "volume_change_per_unit_strain": 1.15, "band_gap_eV": [1.392, 1.342, 1.285, 1.114, 0.947], "rise_of_the_valence_top_beyond_its_mean_slope_meV": [82, 39, 0, 72, 141], "what_spin–orbit_coupling_would_add_to_that_rise_meV": [1, 1, 0, -29, -48], "charge_0": {"plane": ["(0 0 1)", "(0 0 1)", null, "(0 1 0)", "(0 1 0)"], "change_in_formation_energy_meV": [-53, -19, 0, -48, -106], "mean_distance_from_Li_to_its_1_nearest_Cu_Å": [2.402, 2.411, 2.418, 2.425, 2.428], "mean_distance_from_Cu_to_its_4_nearest_As_Å": [2.394, 2.405, 2.416, 2.427, 2.438]}, "charge_-1": {"change_in_formation_energy_meV": [-72, -32, 0, -81, -162], "mean_distance_from_Cu_to_its_4_nearest_As_Å": [2.388, 2.398, 2.408, 2.419, 2.43], "mean_distance_from_Li_to_its_1_nearest_Cu_Å": [2.365, 2.372, 2.377, 2.382, 2.388]}, "(0/-1)_above_the_valence_band_eV": [0.12, 0.126, 0.139, 0.106, 0.083]}, "uniaxial_stress_along_[1 1 0]_unless_another_is_named": {"strain_%": [-1.0, 0.0, 1.0], "stress_GPa": [-1.25, 0.0, 1.19], "volume_change_per_unit_strain": 0.56, "band_gap_eV": [1.27, 1.285, 1.2], "rise_of_the_valence_top_beyond_its_mean_slope_meV": [59, 0, 34], "what_spin–orbit_coupling_would_add_to_that_rise_meV": [-24, 0, -7], "charge_0": {"direction": ["[1 -1 0]", null, "[1 0 -1]"], "change_in_formation_energy_meV": [-40, 0, -26], "mean_distance_from_Li_to_its_1_nearest_Cu_Å": [2.411, 2.418, 2.424], "mean_distance_from_Cu_to_its_4_nearest_As_Å": [2.409, 2.416, 2.423]}, "charge_-1": {"direction": ["[1 -1 0]", null, "[1 1 0]"], "change_in_formation_energy_meV": [-57, 0, -39], "mean_distance_from_Cu_to_its_4_nearest_As_Å": [2.404, 2.408, 2.415], "mean_distance_from_Li_to_its_1_nearest_Cu_Å": [2.376, 2.377, 2.382]}, "(0/-1)_above_the_valence_band_eV": [0.121, 0.139, 0.125]}}, "run_times": ["HSE06 relaxation and search for lower states of the perfect supercell, in the DFT code (256 atoms): 90 s on one H200.", "HSE06 relaxation and search for lower states, in the DFT code, 3 runs (257 atoms): 103 to 282 s each on one H100.", "HSE06 relaxations and searches for lower states under strain of the perfect supercell, in the DFT code, 6 runs (256 atoms): 169 to 315 s each on one H200.", "HSE06 relaxations and searches for lower states under strain, in the DFT code, 2 runs (257 atoms): 765 to 1,102 s each on one H100.", "DD-r²SCAN relaxation and search for lower states of the perfect supercell, in the DFT code (256 atoms): 122 s on one H200.", "DD-r²SCAN relaxation and search for lower states, in the DFT code, 2 runs (257 atoms): 141 to 264 s each on one H100.", "r²SCAN relaxation and search for lower states of the perfect supercell, in the DFT code (256 atoms): 281 s on 32 vCPUs (AMD EPYC).", "r²SCAN relaxation and search for lower states, in the DFT code, 2 runs (257 atoms): 522 to 992 s each on 32 vCPUs (AMD EPYC, Intel Xeon)."]}